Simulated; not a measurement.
{"reaction": "Si(CH3)3(OCH3) + SiF(OH)(OSiH3)2 → Si(CH3)3(OSiF(OSiH3)2) + CH3OH", "site": "SiF(OH)(OSiH3)2 stands for a silanol beside a fluoride. The surface is silica.", "what": "Exchange. It breaks Si–O and H–O, and makes Si–O and H–O.", "about": "In area-selective deposition, unwanted growth often starts at a few sites or flaws of the surface that should stay bare. This is one first reaction at such a site, of a precursor, a fragment of one, an inhibitor, a co-reactant or a by-product. The second reactant is a small molecule that stands for one site of a surface, and its other groups only cap the bonds that would go on into the solid. It's free in the gas, so it lacks the solid's stiffness, crowding and neighbouring sites, and a cap that bends round and binds can set a value or a trend. Each molecule is taken as a monomer, though some dimerise, as many of Al's do. The entropies and rates are those of two free molecules, so they don't give a chance of sticking to a surface. The reaction was listed by rule, so the same pair may react faster in another way, and its molecules may never have been made. A complex may be held by a cap, and needn't be the lowest. Formulas show which atoms were joined at the start, and no multiple bonds.", "method": {"program": "PySCF 2.15.1, in Gaussian basis sets with density fitting. Elements beyond Kr have scalar-relativistic core potentials, and lighter ones no relativity.", "search": "The learned potential OrbMol-v2 searched each molecule's shapes, conformers and spins. It sought the path from random guesses with the bonds half made, and by drawing the free molecules together, and followed each saddle down on both sides. Isomers of one complex are taken to interconvert freely.", "structures": "The lowest few forms of each molecule and the lowest path's saddles were relaxed in ωB97X-D3(BJ), in def2-TZVP with def2-SVP on C and H. So were that path's intermediates, and the reactants' complex and the deepest one where the potential binds them by over 34 kJ/mol, in one whole spin. That functional also gave the harmonic vibrations (by finite differences), the dipoles, the Mayer bond orders and the Hirshfeld charges, whose free atoms are spherical, spin-restricted Hartree–Fock ones.", "energies": "Single points on those structures in def2-TZVPD, with no counterpoise correction. ωB97M-V is the main method, and each molecule has the spin that is lowest in it. Open shells are unrestricted, and so is a singlet saddle, pair's complex or molecule with a partly filled d shell, where ωB97X-D3(BJ) finds that lower. Those states were tested for stability only in that functional, from which the others start. The d⁰ molecules of Cr, Ru and Os were tested too, unless a doubt says otherwise, but are taken as open shells only where all four functionals prefer that by 8 kJ/mol or more, since exact exchange favours it. Other singlet molecules are restricted and untested. r²SCAN has no exact exchange, and usually puts barriers too low. Spin–orbit coupling is left out, but for the levels of free O, OH and halogen atoms, which are from separate first-order PBE0 runs in our DFT code.", "thermal_terms": "Ideal gases at 1 bar, of rigid rotors with unscaled harmonic vibrations, each in one conformer. The entropy of modes under about 100 cm⁻¹ is damped by Grimme's formula. All the methods share these terms.", "rates": "Transition-state theory from the free reactants over each saddle, with Eckart's tunnelling. That is in series with their meeting, as hard spheres 5 Å across, and with the products' parting, by detailed balance with such a meeting (or for a single product, with its falling apart at kT/h). They're forward rates, in the limit of high pressure, with any complex in a steady state. An error of 10 kJ/mol changes one eightfold at 300 °C. The shared entropies' error can be tenfold too, and isn't in the spread."}, "known_errors": ["Against measurements on small molecules, ωB97M-V missed three of our five marks. Its reaction enthalpies are off by 7 kJ/mol on average (8%) in 27 cases with no transition metal, which passed, and by 20 (24%) in 14 with one, which missed. Its 16 rates of abstraction are off threefold on average, which passed. Its 12 other rates are off twentyfold, and their changes between like cases by 106%, which missed. The worst are its only two of transition metals: Ti(NMe2)4 with NH3 is ten million times too slow, for no known reason, and Fe(CO)4 with H2, which changes spin, 20,000 times too fast. Its 20 activation energies are off by 7 kJ/mol (42%), which missed. In that order CCSD(T), which lacks that Ti case, is off by 6%, 16%, elevenfold, eightfold and 21%. Four more cases have no calculated rate. Nearly all the rates are of silanes and germanes, and none is of Mo, W, Ru, Rh or Ir, nor of an exchange between centres, a silylation, an addition to an oxo or a transfer of O.", "In 47 random cases with a rate, most of them small, a separate search from other random starts gave one over ten times higher in 1 (2%), by 300,000 times, and over ten times lower in 2.", "DFT refines only the potential's lowest saddle for a stage, unless that fails. ", "No site's model was checked against a measurement on a surface. So a small difference between two sites may be chance."], "molecules": {"Si(CH3)3(OCH3)": {"spin": "singlet", "reacting_bonds": ["Si–O 1.66 Å, order 1.12"], "charges_e": ["Si +0.43"], "dipole_D": 1.14, "symmetry_number": 1}, "SiF(OH)(OSiH3)2": {"spin": "singlet", "reacting_bonds": ["H–O 0.96 Å, order 0.93"], "dipole_D": 1.27, "symmetry_number": 1}, "Si(CH3)3(OSiF(OSiH3)2)": {"spin": "singlet", "reacting_bonds": ["Si–O 1.67 Å, order 1.02"], "charges_e": ["Si +0.46"], "dipole_D": 2.64, "symmetry_number": 1}, "CH3OH": {"spin": "singlet", "reacting_bonds": ["H–O 0.96 Å, order 0.98"], "dipole_D": 1.78, "symmetry_number": 1}}, "reaction_enthalpy_at_298_K_kJ_mol": {"ωB97M-V": -24.7, "PW6B95-D3(BJ)": -28.6, "PBE0-D3(BJ)": -27.3, "r²SCAN-D4": -23.8, "range": "4.8 kJ/mol, 18% of their mean size", "signs": "agree"}, "of_which_zero_point_kJ_mol": 2.3, "reaction_entropy_at_298_K_J_mol_K": -34.3, "ωB97M-V_reaction_free_energy_at_1_bar_kJ_mol": {"100 °C": -11.7, "200 °C": -7.9, "300 °C": -4.1, "400 °C": -0.1}, "paths": [{"whole_spin": "singlet", "tries": 224, "path": "The lowest found. A lower one may exist.", "stages": [{"saddle_between": "the reactants' complex and the products' complex, by descents on the potential, whose saddle is like this one", "imaginary_mode_cm-1": "213i", "enthalpy_over_the_free_reactants_at_298_K_kJ_mol": {"ωB97M-V": 85.0, "PW6B95-D3(BJ)": 84.6, "PBE0-D3(BJ)": 84.4, "r²SCAN-D4": 84.4, "range": "0.6 kJ/mol, 1% of their mean size", "signs": "agree"}, "of_which_zero_point_kJ_mol": 7.2, "entropy_at_298_K_J_mol_K": -225.8, "parting": ["Si–O 1.88 Å, order 0.68", "H–O 1.46 Å, order 0.18"], "forming": ["Si–O 2.07 Å, order 0.49", "H–O 1.03 Å, order 0.75"], "charge_on_the_first_reactants_atoms_e": 0.21, "structure_Å": "C 0.00 0.00 0.00; H -0.87 -0.19 -0.64; H 0.22 1.07 0.01; H 0.87 -0.56 -0.38; O -0.32 -0.40 1.34; Si 0.94 -0.59 2.71; C 0.26 -0.46 4.44; H -0.82 -0.24 4.38; H 0.74 0.35 5.01; H 0.37 -1.41 4.98; C 2.47 -1.61 2.33; H 2.51 -2.55 2.89; H 2.49 -1.86 1.26; H 3.38 -1.03 2.55; C 1.60 1.17 2.40; H 2.12 1.29 1.43; H 2.33 1.40 3.19; H 0.81 1.93 2.46; O -0.18 -2.31 2.50; H -0.61 -1.38 1.46; Si -0.09 -3.83 2.96; F -1.55 -4.46 3.09; O 0.72 -4.77 1.91; Si 1.34 -4.65 0.40; H 0.85 -3.42 -0.27; H 2.82 -4.59 0.46; H 0.93 -5.83 -0.39; O 0.63 -3.99 4.41; Si 1.79 -4.98 5.00; H 1.99 -4.65 6.44; H 1.40 -6.41 4.87; H 3.07 -4.77 4.28"}], "lowest_complexes_found": [{"what": "the reactants' complex", "enthalpy_over_the_free_reactants_at_298_K_kJ_mol": {"ωB97M-V": -40.1, "PW6B95-D3(BJ)": -38.6, "PBE0-D3(BJ)": -42.8, "r²SCAN-D4": -41.6, "range": "4.2 kJ/mol, 10% of their mean size", "signs": "agree"}, "entropy_at_298_K_J_mol_K": -186.5, "parting": ["Si–O 1.68 Å, order 0.98", "H–O 0.98 Å, order 0.90"], "forming": ["Si–O 3.78 Å, order 0.00", "H–O 1.75 Å, order 0.07"], "charge_on_the_first_reactants_atoms_e": 0.12}]}], "rates": {"°C": [100, 200, 300, 400], "log10_rate_constant_cm3_per_molecule_and_s": {"ωB97M-V": [-30.2, -27.5, -25.8, -24.5], "PW6B95-D3(BJ)": [-30.1, -27.5, -25.7, -24.5], "PBE0-D3(BJ)": [-30.1, -27.4, -25.7, -24.5], "r²SCAN-D4": [-30.1, -27.4, -25.7, -24.5], "range": [0.1, 0.1, 0.1, 0.0]}, "ωB97M-V_log10_chance_per_collision": [-20.6, -18.0, -16.3, -15.1], "ωB97M-V_limited_at_300_°C_by": "a saddle", "ωB97M-V_tunnelling_factor_at_the_highest_saddle": [1.0, 1.0, 1.0, 1.0]}, "run_times": ["search over shapes, conformers and spins, with the learned potential OrbMol-v2, 3 runs (6 to 18 atoms): 12 to 97 s each on 4 vCPUs (AMD EPYC).", "ωB97X-D3(BJ) relaxations and vibrations, and single points in four functionals, in PySCF, 2 runs (14 to 18 atoms): 464 to 922 s each on 8 vCPUs (AMD EPYC).", "search over shapes, conformers and spins, with the learned potential OrbMol-v2 (26 atoms): 116 s on 16 vCPUs (AMD EPYC).", "ωB97X-D3(BJ) relaxations and vibrations, and single points in four functionals, in PySCF (26 atoms): 3,409 s on 16 vCPUs (AMD EPYC).", "ωB97X-D3(BJ) relaxations and vibrations, and single points in four functionals, in PySCF (6 atoms): 31 s on 4 vCPUs (AMD EPYC).", "search for a reaction's path, with the learned potential OrbMol-v2, 2 runs (32 atoms): 1,169 to 1,325 s each on 16 vCPUs (AMD EPYC).", "ωB97X-D3(BJ) saddle search and vibrations, and single points in four functionals, in PySCF (32 atoms): 3,152 s on 32 vCPUs (Intel Xeon).", "ωB97X-D3(BJ) relaxation of a complex, its vibrations, and single points in four functionals, in PySCF (32 atoms): 3,995 s on 32 vCPUs (AMD EPYC)."]}